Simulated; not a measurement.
{"formula": "Ra2AgIO6", "space_group": "Fm-3m", "property": "effective masses", "method": {"name": "r²SCAN without spin–orbit coupling or phonons, as the bare bands' conductivity masses, averaged over each edge's carriers at 300 K", "program": "The DFT code and BoltzTraP2 26.3.1"}, "notes": ["The distance to the next band is the least at one k-point, among the states within 0.1 eV of the edge.", "Spin–orbit coupling on its heavy atoms can change the masses markedly.", "The remaining notes are on the crystal's structure and ground state.", "Nearly all the compounds of Ra from which the hull is built are copies of like elements' compounds, so a missing competing phase is likelier than usual.", "r²SCAN puts Cu's and Ag's filled d levels too high, so such a compound's gap is typically 0.8 to 1.5 eV too narrow, and can close."], "caution": "Some of these results are doubtful; see the notes after them.", "values": {"electron_mass_mₑ": 0.3, "electron_density_of_states_mass_mₑ": 0.3, "effective_density_of_conduction_states_at_300_K_per_cm3": 4.1e+18, "conduction_bottom_at": "Γ", "distance_to_the_next_conduction_band_eV": 4.25, "hole_mass_mₑ": 0.96, "hole_density_of_states_mass_mₑ": 6.5, "effective_density_of_valence_states_at_300_K_per_cm3": 4.2e+20, "valence_top_at": "X", "distance_to_the_next_valence_band_eV": 0.0}, "structure": {"cell": {"a": 8.581}, "sites": [["Ag", "4a", 0, 0, 0], ["Ra", "8c", 0.25, 0.25, 0.25], ["I", "4b", 0.5, 0.5, 0.5], ["O", "24e", 0.2786, 0, 0]], "relaxed_in": "r²SCAN", "starting_structure": "a guess, made by putting other elements into another crystal's structure, with its cell estimated from like compounds, by learned potentials and a fit to DFT's volumes"}, "ground_state": {"method": "r²SCAN", "program": "dft", "energy_above_hull_meV_per_atom": 0, "magnetic_order": "none"}, "notes_on_the_results": {"notes": ["The valence band comes within 0.02 eV of its top at Γ too.", "The gap of these bands, 0.86 eV, is well under HSE06's with spin–orbit coupling, 1.80, so their edges may be other states than the real ones, or have other shapes.", "The remaining notes are on the crystal's structure and ground state.", "The crystal's relaxation began in space group R-3 with 10 atoms in the primitive cell, and ended within 0.03 Å of the higher symmetry of space group Fm-3m."], "on_the_method": {"known_error": "These bands' gap is far from HSE06's, which our tests don't cover, and a light band's mass can then be off by a factor of two or more."}}, "run_times": {"this_property": ["r²SCAN single point with band energies, 2 runs (10 atoms, 5×5×5 k-mesh): 11 s (bands at 1 k-point) and 25 s (bands at 44 k-points) on 4 vCPUs (Intel Xeon).", "r²SCAN single point with band energies, 5 runs (10 atoms, 5×5×5 k-mesh): from 7 s (bands at 253 k-points) to 26 s (bands at 270 k-points) on 16 vCPUs, summing to 90 s.", "BoltzTraP2, band interpolation and Boltzmann transport (10 atoms, 3 bands, 686 irreducible k-points): 19 s on 4 vCPUs (AMD EPYC).", "Together these used 28 vCPU-minutes."]}}